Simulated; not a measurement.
{"series": "Pairs of La on a site of Zr with a defect on a site of Zr in monoclinic ZrO2, at the charge 0", "what_changes": "the partner", "about": "These values are gathered from the members' own records, and the series may have further members that aren't given here. A pair of members is compared in the methods that have both. The methods disagree on it if two put it in opposite orders, each by more than any stated margin, and it's otherwise too close to tell if one is within that margin. Signs are counted likewise. A percentage is null where the mean size is within the margin. Agreement between methods doesn't show that they're right.", "quantities": [{"quantity": "the relaxation volume, in Å³", "methods_and_checks": ["Plane-wave PAW DFT, from supercells' stresses, with each method on its own lattice. Against measurements, and as a share of their mean size, HSE06 missed the volumes of 12 dopants in Si, Ge, GaAs and diamond by 20% on average, the pressure shifts of 16 levels in Si, Ge, GaAs and InP by 19%, and the traceless dipoles of 6 defects in Si and diamond by 26%, with every clear sign right. Most of those levels' shifts are largely the band's own. No other host was checked, and so no oxide or nitride."], "members": [{"member": "Nb on a site of Zr", "HSE06": 10.0, "DD-r²SCAN": 9.3, "r²SCAN": 9.5}, {"member": "Ta on a site of Zr", "HSE06": 9.5, "DD-r²SCAN": 8.7, "r²SCAN": 8.8}, {"member": "Y on a site of Zr", "HSE06": 19.4, "DD-r²SCAN": 18.3, "r²SCAN": 18.6}], "agreement": {"margin": 0.7, "all methods": {"on_each_member's_sign": {"agree": 3, "disagree": 0}, "on_each_pair's_order": {"agree": 2, "disagree": 0, "too_close_to_tell": 1}}, "DD-r²SCAN against HSE06": {"on_each_member's_sign": {"agree": 3, "disagree": 0}, "on_each_pair's_order": {"agree": 2, "disagree": 0, "too_close_to_tell": 1}, "mean_difference": -0.867, "mean_absolute_difference_as_percent_of_the_mean_size": 6.7, "mean_absolute_difference_in_changes_between_members_as_percent_of_their_mean_size": 4.0}, "r²SCAN against HSE06": {"on_each_member's_sign": {"agree": 3, "disagree": 0}, "on_each_pair's_order": {"agree": 2, "disagree": 0, "too_close_to_tell": 1}, "mean_difference": -0.667, "mean_absolute_difference_as_percent_of_the_mean_size": 5.1, "mean_absolute_difference_in_changes_between_members_as_percent_of_their_mean_size": 3.0}}}]}